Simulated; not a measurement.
{"material": "P-1 HfZrO₄(101) [baddeleyite (-101)] on Fmmm Rb₂P₃(111)", "family": "junctions of semiconductors and insulators", "design": {"substrate": "Rb2P3", "film": "HfZrO4", "fit": 1}, "method": "One abrupt interface between two stoichiometric slabs in vacuum, at 0 K, with the film strained to the substrate. Indices are on the axes of each space group's standard setting. Each crystal was relaxed beforehand in r²SCAN+rVV10 in VASP. The learned potential PET-MAD ranked its faces and endings, and with D3 chose the arrangement, and but for magnetic metals and some other magnets set the film's thinning and inner displacements and each slab's far face, which DFT holds as they are. r²SCAN+rVV10 in our DFT code (PAW, 480 eV, dipole correction) relaxed up to 6 Å on each side of the interface, and the same atoms of each slab alone, for up to three pairs of endings. The values are those of the pair with the highest work of separation less the cost of its two cuts, which is the potential's less what the bare slabs gain in DFT. Band edges are those of the unstrained bulk crystals in HSE06, plus any spin–orbit shift from r²SCAN in VASP, lined up by the atoms' potentials in each slab's middle, and followed to the interface along any field there.", "check_against_measurements": {"summary": "The valence offsets were compared with published measurements on 103 pairs, whatever face was measured, and the conduction offsets on 40, many of them derived from measured gaps. They were 0.91 and 0.93 eV off (root mean square). Half of the valence offsets were within 0.38 eV, but 19 missed by over 1 eV, and the worst by 3.9 eV. Sorted afterwards, those with a face that is said to be made neutral by a partly filled plane, or with a warning of a field, did no better than predicting no change, and those with a gap of over 6 eV were about 1.2 eV off. The work and the dipole are unchecked. About a fifth of the library was added after this comparison: most of its magnets, ordered alloys and semimetals, every crystal of over 24 atoms, and those with Pr, Nd or a noble gas.", "properties": {"valence offset": {"bar": "missed, with a mean error in a change of 0.92 eV, against a bar of 0.35 and 1.76 for predicting no change", "least_change_taken_as_resolved": "0.95 eV"}, "conduction offset": {"bar": "missed, with a mean error in a change of 0.70 eV, against a bar of 0.35 and 1.42 for predicting no change", "least_change_taken_as_resolved": "0.95 eV"}}}, "warnings": ["Under this face, HfZrO₄'s ordered cell has planes with unlike shares of Hf and Zr, where a random alloy's are alike. So its bare levels and the values belong to this ordering and ending, and needn't be the alloy's.", "HfZrO₄ is a small ordered cell, which stands for a crystal whose mixed atoms are usually disordered. Its gap and band edges may differ from a random one's by a few tenths of an eV.", "Nothing tests how far the two crystals would react in time, or whether this interface could be grown. Other faces, endings or oxygen contents can give very different values."], "caution": "Some of these results are doubtful; see the notes after them.", "substrate": {"formula": "Rb2P3", "space_group": "Fmmm", "lattice_lengths_A": [8.96, 9.588, 14.57], "face": "(111)", "cells_in_the_ending": 1, "outer_planes_before_relaxing": "Rb₂P, P₂ at 0.8 Å, P₂ at 2.5 Å", "on_the_relaxed_bare_face": "each element's outermost atom lies at a depth of 0.0 Å for P and 0.1 Å for Rb", "hse06_gap_eV": 1.36, "r2scan_rvv10_gap_without_spin_orbit_coupling_eV": 0.94, "spin_orbit_coupling_included": true, "bare_ionisation_energy_eV": 2.76, "bare_electron_affinity_eV": 1.41}, "film": {"formula": "HfZrO4", "space_group": "P-1", "lattice_lengths_A": [5.118, 5.194, 5.295], "face": "(101)", "cells_in_the_ending": 1, "outer_planes_before_relaxing": "O, HfO at 0.7 Å, HfO at 1.1 Å, O₂ at 1.9 Å (the cut goes through a plane of O₂, and leaves it partly filled, with O)", "on_the_relaxed_bare_face": "each element's outermost atom lies at a depth of 0.0 Å for O, 1.0 Å for Hf and 2.6 Å for Zr", "note": "The lattice lengths are the unstrained crystal's, and the bare levels the strained film's.", "hse06_gap_eV": 5.37, "r2scan_rvv10_gap_without_spin_orbit_coupling_eV": 4.29, "spin_orbit_coupling_included": true, "bare_ionisation_energy_eV": 7.7, "bare_electron_affinity_eV": 2.33}, "fit": "3 cells of HfZrO₄(101) on 2 of Rb₂P₃(111), with [10-1] along [1-10], in 104.8 Å² and 260 atoms; the film is strained by +2.9% and −3.0% in the plane and −0.4% along its normal", "values": {"valence_offset_eV": -3.47, "conduction_offset_eV": 0.54, "work_of_separation_J_per_m2": 0.51, "shortest_distance_across_A": 2.64, "interface_dipole_eV": 1.47, "alignment": "straddling (type I), with the lower conduction edge in Rb₂P₃ and the higher valence edge in Rb₂P₃"}, "standard_errors": {}, "definitions": {"valence_offset_eV": "The film's valence edge less the substrate's.", "conduction_offset_eV": "The film's conduction edge less the substrate's.", "work_of_separation_J_per_m2": "The energy to part the interface into two relaxed slabs, with the film still strained.", "shortest_distance_across_A": "The shortest distance between an atom of the substrate and one of the film.", "interface_dipole_eV": "How far joining raises the film's levels against the substrate's, from where a common vacuum level puts them."}, "search": ["the learned potential PET-MAD, with D3's dispersion, relaxed 32 placings of 2 pairs of endings, and has a work of separation of 0.63 J/m² for this one", "Rb₂P₃ ends, before relaxing and in one cell of its face, in Rb₂P, P₂ at 0.8 Å, P₂ at 2.5 Å", "HfZrO₄ ends, before relaxing and in one cell of its face, in O, HfO at 0.7 Å, HfO at 1.1 Å, O₂ at 1.9 Å (the cut goes through a plane of O₂, and leaves it partly filled, with O)", "HfZrO₄'s indices are on its ordered cell's axes, and its (101) is the (-101) face of its parent baddeleyite"], "other_endings": ["in the same DFT with HfZrO₄ ending in O, ZrO at 0.7 Å, ZrO at 1.1 Å, O₂ at 1.9 Å (the cut goes through a plane of O₂, and leaves it partly filled, with O), which ranks 0.09 J/m² behind: valence offset −3.84 eV, conduction offset +0.17 eV, dipole +0.99 eV and work of separation 0.42 J/m², with a bare ionisation energy of 7.60 eV for HfZrO₄ and O–Rb nearest across (its joined cell's furthest atom, of O, moved 0.95 Å)"], "bonding": "shortest distance across 2.64 Å (O–Rb, the film's atom first); contacts within 1.17 times their covalent radii and 0.7 Å of both atoms' shortest: O–Rb 6.7 per nm² at 2.64–3.12 Å, Hf–P 1.9 per nm² at 2.86–3.06 Å", "structure": {"cell_A": [[6.562, 0.0, 0.0], [-0.444, 15.973, 0.0], [0.0, 0.0, 56.0]], "symbols": "Rb P Rb P P P P Rb P Rb Rb P Rb P P P P Rb P Rb Rb P Rb P P P P Rb P Rb Rb P Rb P P P P Rb P Rb Rb P Rb P P P P Rb P Rb Rb P Rb P P P P Rb P Rb Rb P Rb P P P P Rb P Rb Rb P Rb P P P P Rb P Rb O Zr O O Zr O O Hf O O Hf O O Zr O O Zr O O Hf O O Hf O O Zr O O Zr O O Hf O O Hf O O Zr O O Zr O O Hf O O Hf O O Zr O O Zr O O Hf O O Hf O O Zr O O Zr O O Hf O O Hf O O Zr O O Zr O O Hf O O Hf O O Zr O O Zr O O Hf O O Hf O O Zr O O Zr O O Hf O O Hf O O Zr O O Zr O O Hf O O Hf O O Zr O O Zr O O Hf O O Hf O O Zr O O Zr O O Hf O O Hf O O Zr O O Zr O O Hf O O Hf O O Zr O O Zr O O Hf O O Hf O O Zr O O Zr O O Hf O O Hf O", "substrate_atoms": 80, "positions_from_the_learned_potential_A": [[3.23, 2.04, 6.51], [6.48, 0.91, 6.5], [5.07, 6.06, 6.82], [1.76, 7.36, 7.36], [6.44, 2.89, 7.32], [0.45, 7.83, 9.01], [5.2, 3.35, 9.03], [1.92, 4.69, 9.71], [3.94, 1.82, 9.88], [0.62, 0.66, 9.9], [0.2, 7.46, 12.49], [3.44, 6.28, 12.49], [5.45, 3.39, 12.67], [2.17, 4.74, 13.28], [0.38, 0.26, 13.37], [0.9, 5.17, 14.96], [5.67, 0.69, 15.05], [2.39, 2.04, 15.66], [0.9, 7.13, 15.84], [4.14, 5.95, 15.85], [0.64, 4.78, 18.46], [3.88, 3.6, 18.46], [5.9, 0.7, 18.65], [2.61, 2.05, 19.25], [3.88, 5.56, 19.34], [1.35, 2.49, 20.93], [2.61, 6.0, 21.02], [5.9, 7.35, 21.63], [1.35, 4.45, 21.81], [4.59, 3.27, 21.82], [0.92, 2.06, 24.39], [4.17, 0.9, 24.33], [2.93, 6.02, 24.82], [-0.2, 7.52, 25.24], [4.13, 2.78, 25.36], [5.15, 7.93, 26.94], [2.79, 3.12, 27.0], [5.88, 4.12, 28.14], [1.66, 1.46, 27.72], [4.98, 0.21, 27.5], [-0.27, 10.03, 6.51], [2.98, 8.9, 6.5], [1.57, 14.05, 6.82], [4.82, 15.35, 7.36], [2.94, 10.88, 7.32], [3.51, 15.81, 9.01], [1.7, 11.34, 9.03], [4.98, 12.68, 9.71], [0.44, 9.8, 9.88], [3.68, 8.65, 9.9], [3.26, 15.45, 12.49], [-0.07, 14.27, 12.49], [1.95, 11.37, 12.67], [5.23, 12.72, 13.28], [3.44, 8.24, 13.37], [3.96, 13.16, 14.96], [2.17, 8.68, 15.05], [5.45, 10.03, 15.66], [3.96, 15.12, 15.84], [0.64, 13.94, 15.85], [3.7, 12.77, 18.46], [0.38, 11.59, 18.46], [2.39, 8.69, 18.65], [5.67, 10.04, 19.25], [0.38, 13.55, 19.34], [4.41, 10.48, 20.93], [5.67, 13.98, 21.02], [2.39, 15.33, 21.63], [4.41, 12.44, 21.81], [1.08, 11.26, 21.82], [4.41, 10.23, 24.52], [1.14, 9.03, 24.53], [5.86, 13.93, 24.54], [2.48, 15.26, 25.01], [1.11, 10.99, 25.41], [1.26, 15.53, 26.76], [-0.06, 11.39, 27.18], [3.14, 12.81, 27.68], [5.2, 9.82, 27.9], [1.96, 8.87, 28.12], [1.39, 3.85, 49.5], [6.22, 3.92, 48.48], [4.29, 4.97, 48.61], [4.54, 7.79, 48.38], [2.7, 8.95, 48.14], [0.68, 8.4, 47.13], [-0.1, 5.71, 47.54], [4.46, 6.25, 46.93], [2.58, 5.16, 46.69], [2.93, 7.66, 46.41], [1.06, 6.62, 46.14], [5.64, 7.11, 45.48], [4.75, 4.5, 45.6], [2.87, 4.0, 44.79], [0.89, 5.04, 44.67], [1.28, 7.79, 44.36], [5.87, 8.81, 44.32], [3.97, 8.25, 43.57], [3.0, 5.6, 43.49], [1.05, 6.2, 42.84], [5.72, 5.15, 42.69], [6.14, 7.7, 42.42], [4.25, 6.65, 42.27], [2.3, 7.25, 41.62], [1.33, 4.61, 41.53], [5.99, 4.02, 40.84], [4.02, 5.07, 40.72], [4.43, 7.8, 40.44], [2.46, 8.85, 40.32], [0.56, 8.26, 39.62], [6.15, 5.61, 39.54], [4.2, 6.21, 38.89], [2.31, 5.16, 38.74], [2.73, 7.71, 38.47], [0.83, 6.66, 38.32], [5.44, 7.27, 37.67], [4.48, 4.62, 37.58], [2.58, 4.03, 36.88], [0.61, 5.08, 36.77], [1.02, 7.81, 36.49], [5.61, 8.86, 36.37], [3.71, 8.27, 35.67], [2.74, 5.62, 35.58], [0.79, 6.23, 34.91], [5.45, 5.19, 34.84], [5.87, 7.75, 34.5], [3.96, 6.69, 34.38], [2.02, 7.22, 33.58], [1.13, 4.49, 33.77], [5.77, 3.99, 33.07], [3.81, 5.06, 32.8], [4.15, 7.88, 32.48], [2.19, 9.0, 32.26], [0.27, 8.39, 31.62], [6.06, 5.85, 32.24], [3.9, 6.34, 31.13], [2.14, 5.19, 30.85], [2.47, 7.66, 30.55], [0.58, 6.57, 30.84], [5.42, 6.29, 29.79], [1.09, 14.5, 49.5], [5.92, 14.57, 48.48], [4.0, 15.62, 48.61], [4.69, 2.47, 48.38], [2.85, 3.63, 48.14], [0.83, 3.08, 47.13], [0.05, 0.39, 47.54], [4.61, 0.93, 46.93], [2.28, 15.81, 46.69], [3.08, 2.34, 46.41], [1.21, 1.3, 46.14], [5.79, 1.78, 45.48], [4.46, 15.15, 45.6], [2.58, 14.65, 44.79], [0.6, 15.69, 44.67], [1.43, 2.46, 44.36], [6.01, 3.49, 44.32], [4.12, 2.92, 43.57], [3.15, 0.27, 43.49], [1.2, 0.88, 42.84], [5.43, 15.8, 42.69], [6.29, 2.37, 42.42], [4.39, 1.33, 42.27], [2.44, 1.93, 41.62], [1.03, 15.26, 41.53], [5.7, 14.66, 40.84], [3.73, 15.72, 40.72], [4.58, 2.47, 40.44], [2.61, 3.52, 40.32], [0.71, 2.94, 39.62], [6.3, 0.29, 39.54], [4.35, 0.89, 38.89], [2.01, 15.81, 38.74], [2.88, 2.39, 38.47], [0.98, 1.34, 38.32], [5.59, 1.94, 37.67], [4.18, 15.27, 37.58], [2.28, 14.68, 36.88], [0.31, 15.73, 36.77], [1.16, 2.49, 36.49], [5.75, 3.54, 36.37], [3.86, 2.95, 35.67], [2.89, 0.3, 35.58], [0.96, 0.9, 34.94], [5.19, 15.83, 34.78], [6.02, 2.38, 34.52], [4.11, 1.34, 34.39], [2.18, 1.9, 33.64], [0.81, 15.26, 33.6], [5.45, 14.69, 32.97], [3.53, 15.75, 32.8], [4.34, 2.5, 32.54], [2.35, 3.58, 32.38], [0.39, 3.03, 31.64], [6.15, 0.25, 31.63], [4.11, 1.08, 31.07], [1.92, 15.89, 30.76], [2.64, 2.43, 30.63], [0.81, 1.38, 30.5], [5.46, 1.62, 29.65], [1.24, 9.18, 49.5], [6.07, 9.24, 48.48], [4.14, 10.29, 48.61], [4.39, 13.12, 48.38], [2.56, 14.28, 48.14], [0.54, 13.73, 47.13], [-0.24, 11.04, 47.54], [4.31, 11.58, 46.93], [2.43, 10.49, 46.69], [2.78, 12.99, 46.41], [0.92, 11.94, 46.14], [5.5, 12.43, 45.48], [4.6, 9.83, 45.6], [2.72, 9.32, 44.79], [0.74, 10.37, 44.67], [1.13, 13.11, 44.36], [5.72, 14.14, 44.32], [3.83, 13.57, 43.57], [2.86, 10.92, 43.49], [0.91, 11.52, 42.84], [5.57, 10.48, 42.69], [6.0, 13.02, 42.42], [4.1, 11.98, 42.27], [2.15, 12.58, 41.62], [1.18, 9.94, 41.53], [5.85, 9.34, 40.84], [3.87, 10.39, 40.72], [4.28, 13.12, 40.44], [2.31, 14.17, 40.32], [0.41, 13.58, 39.62], [6.0, 10.93, 39.54], [4.05, 11.54, 38.89], [2.16, 10.49, 38.74], [2.58, 13.04, 38.47], [0.68, 11.99, 38.32], [5.3, 12.59, 37.67], [4.33, 9.95, 37.58], [2.43, 9.35, 36.88], [0.46, 10.41, 36.77], [0.87, 13.13, 36.49], [5.46, 14.19, 36.37], [3.56, 13.6, 35.67], [2.59, 10.95, 35.58], [0.66, 11.58, 34.93], [5.33, 10.53, 34.77], [5.71, 13.06, 34.49], [3.8, 12.02, 34.37], [1.89, 12.61, 33.66], [0.95, 9.96, 33.59], [5.59, 9.38, 32.98], [3.64, 10.45, 32.79], [4.0, 13.18, 32.45], [2.05, 14.27, 32.25], [0.13, 13.57, 31.68], [5.78, 10.91, 31.6], [3.78, 11.71, 31.02], [2.05, 10.53, 30.68], [2.28, 13.04, 30.46], [0.38, 12.02, 30.45], [5.1, 12.39, 29.65]], "relaxed_positions_A": [[3.23, 2.04, 6.51], [6.48, 0.91, 6.5], [5.07, 6.06, 6.82], [1.76, 7.36, 7.36], [6.44, 2.89, 7.32], [0.45, 7.83, 9.01], [5.2, 3.35, 9.03], [1.92, 4.69, 9.71], [3.94, 1.82, 9.88], [0.62, 0.66, 9.9], [0.2, 7.46, 12.49], [3.44, 6.28, 12.49], [5.45, 3.39, 12.67], [2.17, 4.74, 13.28], [0.38, 0.26, 13.37], [0.9, 5.17, 14.96], [5.67, 0.69, 15.05], [2.39, 2.04, 15.66], [0.9, 7.13, 15.84], [4.14, 5.95, 15.85], [0.64, 4.78, 18.46], [3.88, 3.6, 18.46], [5.9, 0.7, 18.65], [2.61, 2.05, 19.25], [3.88, 5.56, 19.34], [1.35, 2.49, 20.93], [2.61, 6.0, 21.02], [5.9, 7.35, 21.63], [1.35, 4.45, 21.81], [4.59, 3.27, 21.82], [0.9, 2.08, 24.39], [4.14, 0.91, 24.34], [2.95, 6.06, 24.77], [-0.19, 7.56, 25.34], [4.05, 2.83, 25.31], [5.33, 7.9, 27.18], [2.85, 3.13, 27.07], [5.91, 4.18, 27.97], [1.55, 1.53, 27.66], [4.92, 0.28, 27.42], [-0.27, 10.03, 6.51], [2.98, 8.9, 6.5], [1.57, 14.05, 6.82], [4.82, 15.35, 7.36], [2.94, 10.88, 7.32], [3.51, 15.81, 9.01], [1.7, 11.34, 9.03], [4.98, 12.68, 9.71], [0.44, 9.8, 9.88], [3.68, 8.65, 9.9], [3.26, 15.45, 12.49], [-0.07, 14.27, 12.49], [1.95, 11.37, 12.67], [5.23, 12.72, 13.28], [3.44, 8.24, 13.37], [3.96, 13.16, 14.96], [2.17, 8.68, 15.05], [5.45, 10.03, 15.66], [3.96, 15.12, 15.84], [0.64, 13.94, 15.85], [3.7, 12.77, 18.46], [0.38, 11.59, 18.46], [2.39, 8.69, 18.65], [5.67, 10.04, 19.25], [0.38, 13.55, 19.34], [4.41, 10.48, 20.93], [5.67, 13.98, 21.02], [2.39, 15.33, 21.63], [4.41, 12.44, 21.81], [1.08, 11.26, 21.82], [4.43, 10.23, 24.68], [1.13, 9.09, 24.61], [5.84, 13.94, 24.53], [2.4, 15.29, 25.0], [1.12, 11.06, 25.54], [1.25, 15.53, 26.82], [-0.06, 11.46, 27.34], [3.19, 12.85, 27.58], [5.26, 9.84, 28.12], [1.99, 8.86, 27.99], [1.39, 3.84, 49.42], [6.21, 3.91, 48.4], [4.29, 4.96, 48.53], [4.54, 7.78, 48.31], [2.7, 8.95, 48.06], [0.68, 8.39, 47.06], [-0.1, 5.7, 47.47], [4.46, 6.24, 46.86], [2.57, 5.15, 46.61], [2.93, 7.65, 46.33], [1.06, 6.61, 46.07], [5.64, 7.1, 45.4], [4.75, 4.49, 45.52], [2.87, 3.99, 44.71], [0.89, 5.03, 44.6], [1.28, 7.78, 44.29], [5.86, 8.8, 44.24], [3.97, 8.24, 43.5], [3.0, 5.59, 43.42], [1.05, 6.19, 42.77], [5.72, 5.14, 42.61], [6.14, 7.69, 42.35], [4.24, 6.64, 42.19], [2.29, 7.25, 41.55], [1.32, 4.6, 41.46], [5.99, 4.01, 40.76], [4.02, 5.06, 40.65], [4.43, 7.79, 40.36], [2.45, 8.84, 40.25], [0.56, 8.25, 39.55], [6.15, 5.6, 39.46], [4.2, 6.2, 38.82], [2.3, 5.16, 38.66], [2.73, 7.7, 38.4], [0.83, 6.65, 38.24], [5.44, 7.26, 37.59], [4.47, 4.61, 37.51], [2.57, 4.02, 36.81], [0.6, 5.07, 36.69], [1.01, 7.8, 36.41], [5.6, 8.85, 36.3], [3.7, 8.26, 35.59], [2.73, 5.61, 35.51], [0.78, 6.2, 34.75], [5.42, 5.15, 34.81], [5.85, 7.75, 34.44], [3.97, 6.67, 34.32], [2.06, 7.2, 33.49], [1.18, 4.35, 33.82], [5.81, 3.97, 33.02], [3.89, 5.06, 32.69], [4.15, 7.88, 32.38], [2.17, 9.03, 32.16], [0.23, 8.41, 31.57], [6.33, 5.92, 32.52], [3.75, 6.35, 31.07], [2.06, 5.17, 30.87], [2.36, 7.65, 30.46], [0.52, 6.56, 30.88], [5.36, 6.06, 29.96], [1.09, 14.49, 49.42], [5.92, 14.56, 48.4], [3.99, 15.61, 48.53], [4.68, 2.46, 48.31], [2.85, 3.62, 48.06], [0.83, 3.07, 47.06], [0.05, 0.38, 47.47], [4.6, 0.92, 46.86], [2.28, 15.8, 46.61], [3.07, 2.33, 46.33], [1.21, 1.29, 46.07], [5.79, 1.77, 45.4], [4.45, 15.14, 45.52], [2.57, 14.64, 44.71], [0.59, 15.68, 44.6], [1.43, 2.45, 44.29], [6.01, 3.48, 44.24], [4.12, 2.91, 43.5], [3.15, 0.26, 43.42], [1.2, 0.87, 42.77], [5.42, 15.79, 42.61], [6.29, 2.37, 42.35], [4.39, 1.32, 42.19], [2.44, 1.92, 41.55], [1.03, 15.25, 41.46], [5.69, 14.66, 40.76], [3.72, 15.71, 40.65], [4.57, 2.46, 40.36], [2.6, 3.52, 40.25], [0.7, 2.93, 39.55], [6.3, 0.28, 39.46], [4.34, 0.88, 38.82], [2.01, 15.8, 38.66], [2.87, 2.38, 38.4], [0.98, 1.33, 38.24], [5.59, 1.93, 37.59], [4.18, 15.26, 37.51], [2.28, 14.67, 36.81], [0.31, 15.72, 36.69], [1.16, 2.48, 36.41], [5.75, 3.53, 36.3], [3.85, 2.94, 35.59], [2.88, 0.29, 35.51], [0.96, 0.88, 34.85], [5.18, 15.81, 34.72], [6.02, 2.36, 34.45], [4.12, 1.31, 34.31], [2.19, 1.84, 33.56], [0.81, 15.23, 33.55], [5.47, 14.67, 32.88], [3.54, 15.74, 32.74], [4.35, 2.5, 32.5], [2.37, 3.56, 32.34], [0.4, 3.05, 31.61], [6.16, 0.27, 31.59], [4.13, 1.09, 31.01], [1.93, 15.89, 30.72], [2.64, 2.43, 30.61], [0.83, 1.38, 30.42], [5.47, 1.62, 29.63], [1.24, 9.17, 49.42], [6.06, 9.23, 48.4], [4.14, 10.28, 48.53], [4.39, 13.11, 48.31], [2.55, 14.27, 48.06], [0.53, 13.72, 47.06], [-0.25, 11.03, 47.47], [4.31, 11.57, 46.86], [2.42, 10.48, 46.61], [2.78, 12.98, 46.33], [0.91, 11.93, 46.07], [5.49, 12.42, 45.4], [4.6, 9.82, 45.52], [2.72, 9.31, 44.71], [0.74, 10.36, 44.6], [1.13, 13.1, 44.29], [5.71, 14.13, 44.24], [3.82, 13.56, 43.5], [2.85, 10.91, 43.42], [0.9, 11.52, 42.77], [5.57, 10.47, 42.61], [5.99, 13.01, 42.35], [4.09, 11.97, 42.19], [2.14, 12.57, 41.55], [1.18, 9.93, 41.46], [5.84, 9.33, 40.76], [3.87, 10.38, 40.65], [4.28, 13.11, 40.36], [2.31, 14.16, 40.25], [0.41, 13.58, 39.55], [6.0, 10.93, 39.46], [4.05, 11.53, 38.82], [2.16, 10.48, 38.66], [2.58, 13.03, 38.4], [0.68, 11.98, 38.24], [5.29, 12.58, 37.59], [4.32, 9.94, 37.51], [2.43, 9.34, 36.81], [0.46, 10.4, 36.69], [0.86, 13.13, 36.41], [5.45, 14.18, 36.3], [3.56, 13.59, 35.59], [2.59, 10.94, 35.51], [0.65, 11.57, 34.84], [5.32, 10.53, 34.71], [5.71, 13.05, 34.42], [3.79, 12.01, 34.29], [1.88, 12.6, 33.59], [0.94, 9.95, 33.54], [5.56, 9.4, 32.9], [3.64, 10.46, 32.73], [3.99, 13.17, 32.4], [2.04, 14.26, 32.16], [0.12, 13.59, 31.6], [5.78, 10.94, 31.55], [3.79, 11.72, 30.94], [2.05, 10.52, 30.64], [2.27, 13.02, 30.41], [0.38, 12.0, 30.32], [5.07, 12.47, 29.64]], "largest_force_eV_per_A": 0.038}, "notes_on_the_results": {"warnings": ["HfZrO₄'s bare levels, and so the dipole, are those of its partly filled plane, and may be far from a real surface's. So may the line-up, where the crystals hardly bond.", "The joined cell has rearranged, moving an atom of O in HfZrO₄ by 1.3 Å, and another search could end elsewhere."]}, "run_times": ["structure search with the learned potential PET-MAD and D3 (260 atoms): 836 s on 16 vCPUs (AMD EPYC).", "r²SCAN+rVV10 potentials and edges of a bulk crystal in our DFT code, 2 runs (10 to 12 atoms): 6 to 9 s each on 16 vCPUs (AMD EPYC, Intel Xeon).", "HSE06 band edges of a bulk crystal in our DFT code, 2 runs (10 to 12 atoms): 9 to 11 s each on 16 vCPUs (AMD EPYC).", "r²SCAN+rVV10 relaxation of a slab in our DFT code, 2 runs (260 atoms): 1,524 to 1,974 s each on 60 vCPUs (AMD EPYC).", "r²SCAN+rVV10 single point of a slab in our DFT code, 2 runs (260 atoms): 250 to 265 s each on 60 vCPUs (AMD EPYC).", "r²SCAN+rVV10 relaxation of a slab in our DFT code, 3 runs (80 to 180 atoms): 105 to 967 s each on 16 vCPUs (AMD EPYC, Intel Xeon).", "r²SCAN+rVV10 single point of a slab in our DFT code, 3 runs (80 to 180 atoms): 46 to 234 s each on 16 vCPUs (AMD EPYC, Intel Xeon)."]}